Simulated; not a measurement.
{"property": "nucleation of a metal on a surface: a small cluster, flat against heaped", "metal": "Rh", "atoms": 4, "substrate": "TiN(111), with a full layer of O in the places of the next N, and H on one O in three", "series": ["Rh clusters on TiN(111), with a full layer of O in the places of the next N, and H on one O in three, by the number of atoms", "Clusters of 4 atoms on TiN(111), with a full layer of O in the places of the next N, and H on one O in three, by the metal", "Clusters of 4 Rh atoms, by the substrate"], "slab": "The slab was cut from the bulk crystal, with 7 atomic layers, of which 4 are Ti. The lowest 3 are held at the bulk's places. A held layer of O covers its back. Its cell has 112 atoms. The full, ordered layer is an idealised ending.", "method": "Plane-wave PAW DFT, with a dipole correction, a 3×3 k-mesh and 0.15 eV of Gaussian smearing, from which the energies are extrapolated to none. r²SCAN+rVV10 (cutoff 570 eV) chose the structures. RPBE (510 eV) and PBEsol (510 eV) relaxed those again wherever they give a value, with no wider search. All are on r²SCAN+rVV10's lattice. In the DFT code each final energy had a search for lower electronic states with collinear spins, which doesn't try every magnetic order. There is no spin–orbit, zero-point or thermal term, and no vibrations were calculated. The free atom is in each method's lowest state, which needn't be the real atom's.", "search": "The learned potentials PET-MAD-S v1.6.0 and PET-OMat-S v1.0.0 (with D3) and a third one relaxed 450 random, grown and altered starts, and any that split or came within 4.3 Å of its periodic image was dropped. r²SCAN+rVV10 at 450 eV on a 2×2 k-mesh shifted off Γ began to relax 18 of their low structures, and went on with 6, of which 3 had the full settings. A potential also chose some of the relaxations' steps, but every structure here ends on DFT's own forces (at most 0.06 eV/Å, or 0.08 in the other relaxed methods).", "definitions": "A cluster is heaped if an atom sits on top of others, or stands over 1.2 Å above one and clearly further from the slab, so an upright one counts. Any other is called flat, and can be tilted, puckered or even three-dimensional. Either may be a saddle. One under which a bond of the slab has parted counts apart, as reacted. Reactions, alloying and defects weren't searched for. But for their difference, the energies are of the lower of flat and heaped, and a positive binding is a gain.", "known_errors": "This method missed our own marks against measurements. In r²SCAN+rVV10, dimers' binding on metals had a median error of 47% (0.09 eV; always guessing the measured median gives 34%), too strong in 6 of 14, with the right sign in 10 of 11 changes over 0.1 eV. Lone atoms' binding, nearly all on metals, had a median error of 26% (0.53 eV; always guessing the measured median gives 15%), too strong in 21 of 26, with the right sign in 48 of 62 changes over 0.1 eV. Whether the flat cluster of six is the lower gave the observed wetting in 50 of 59 pairs, and wrongly said 'wets' in 9 and 'does not wet' in 0, while guessing that metals alone are wetted gets 50. No nitride, silica or passivated face was among these. A search of twice the effort from another seed, on 25 random pairs of this sort, ended over 0.1 eV lower for 8 of 129 structures and as much higher for 1 (by at most 1.2 eV, or 11% of that one's binding against free atoms). It found 6 forms that the first hadn't, and missed 3. With a denser mesh (and a metal one layer thicker) or a wider sheet, the binding per atom of 12 clusters of four against free atoms moved by at most 0.09 eV (2%). Heaped less flat moved by at most 0.11 eV (10% of its mean size), but for one case whose new search missed the lowest heap, by 2.0 eV.", "doubts": ["Some of these results are doubtful; see the notes after them."], "energies_eV": {"binding per atom, against lone adatoms": {"r²SCAN+rVV10": 1.25, "RPBE": 1.36, "PBEsol": 1.22}, "binding of the last atom, against a lone adatom": {"r²SCAN+rVV10": 2.25, "RPBE": 1.95, "PBEsol": 2.41}, "energy per atom over the bulk metal": {"r²SCAN+rVV10": 2.78, "RPBE": 2.52, "PBEsol": 2.95}, "binding per atom, against free atoms": {"r²SCAN+rVV10": 3.0, "RPBE": 2.46, "PBEsol": 3.72}, "binding against two clusters, of 2 and 2 atoms": {"r²SCAN+rVV10": 3.27, "RPBE": 3.01, "PBEsol": 3.31}}, "agreement_on_the_sign": {"binding per atom, against lone adatoms": "all 3 methods agree"}, "forms_not_found": {"flat": "Of the flat structures that r²SCAN+rVV10 followed, 6 became heaped."}, "reacted_over_the_lowest_intact_in_r²SCAN+rVV10_eV": -2.13, "structures_in_r²SCAN+rVV10": {"surface_cell_ang": [[10.35, 0.0], [-5.17, 8.96]], "heaped": {"shape": "three-dimensional", "raised_atoms": 1, "distances_between_neighbours_ang": [2.33, 2.51, 2.52, 2.57, 2.7, 2.71], "each_atom's_nearest_in_the_slab_ang": ["O 2.30, O 2.33, H 2.39", "O 2.33, O 2.33, H 2.48, H 2.65", "O 2.21", "H 3.79"], "heights_over_the_clean_slab's_highest_atom_but_H_ang": [1.69, 1.72, 1.86, 3.67], "largest_move_of_a_slab_atom_but_H_ang": 0.11, "bader_charge_e": 0.62, "atoms'_Hirshfeld_moments_muB": [1.6, 1.6, 1.6, 1.7], "moment_of_the_cell_muB": 6.5, "work_function_eV": 3.86, "binding_within_the_cluster_lifted_off_and_frozen_eV": 9.11, "binding_of_that_frozen_cluster_to_the_slab_eV": 2.91, "distance_to_its_periodic_image_ang": 7.6, "atoms_from_its_middle_ang": ["Rh 1.34 0.72 -0.55", "Rh 0.10 -1.52 -0.51", "Rh -1.36 0.75 -0.37", "Rh -0.07 0.05 1.43"], "nearest_slab_atoms_ang": ["O -2.36 1.37 -2.24", "O 2.75 1.35 -2.26", "O 0.24 -0.16 -2.40", "O 0.18 -3.06 -2.26", "H 0.17 2.67 -1.30", "H -2.25 -1.49 -1.29", "H 2.63 -1.54 -1.29", "Ti 1.10 1.34 -3.43", "O 0.18 2.89 -2.26", "O -2.41 -1.62 -2.26", "Ti 1.02 -1.64 -3.44", "Ti -1.51 -0.07 -3.40", "O 2.79 -1.62 -2.25"]}, "reacted": {"shape": "three-dimensional", "distances_between_neighbours_ang": [2.38, 2.4, 2.43, 2.45, 2.58], "each_atom's_nearest_in_the_slab_ang": ["O 2.11", "H 1.76, O 2.04", "H 1.56, O 2.18, O 2.20", "H 1.65"], "heights_over_the_clean_slab's_highest_atom_but_H_ang": [1.84, 1.51, 1.46, 3.32], "slab_bonds_parted": {"H–O": 2}, "largest_move_of_a_slab_atom_but_H_ang": 0.25, "bader_charge_e": 1.0, "atoms'_Hirshfeld_moments_muB": [0.0, -0.1, 0.0, 0.0], "moment_of_the_cell_muB": 0.0, "work_function_eV": 4.39, "distance_to_its_periodic_image_ang": 7.0, "atoms_from_its_middle_ang": ["Rh -0.01 1.32 -0.19", "Rh -1.72 -0.30 -0.52", "Rh 1.64 -0.38 -0.57", "Rh 0.09 -0.64 1.29"], "nearest_slab_atoms_ang": ["H 2.50 0.16 0.61", "H -1.21 -1.47 0.70", "O -2.50 0.70 -2.12", "O 0.16 2.22 -2.09", "O 0.31 -0.96 -2.20", "O 2.83 0.62 -2.12", "Ti -1.53 -0.84 -2.93", "O -2.44 -2.39 -2.12", "O 2.77 -2.35 -2.15", "Ti 1.05 0.66 -3.10", "Ti 3.58 -0.88 -3.20", "Ti 1.06 -2.44 -3.17"]}}, "lone_adatom": {"binding_against_the_free_atom_eV": {"r²SCAN+rVV10": 1.76, "RPBE": 1.11, "PBEsol": 2.51}, "in_r²SCAN+rVV10": {"each_atom's_nearest_in_the_slab_ang": ["O 2.09, O 2.09, H 2.33"], "heights_over_the_clean_slab's_highest_atom_but_H_ang": [1.3], "largest_move_of_a_slab_atom_but_H_ang": 0.13, "bader_charge_e": 0.24, "atoms'_Hirshfeld_moments_muB": [0.9], "moment_of_the_cell_muB": 0.9, "work_function_eV": 3.45}}, "free_atom's_unpaired_electrons": {"r²SCAN+rVV10": 3.0, "RPBE": 3.0, "PBEsol": 3.0}, "bulk_metal_cohesive_energy_eV": {"r²SCAN+rVV10": 5.79, "RPBE": 4.99, "PBEsol": 6.67}, "clean_slab_in_r²SCAN+rVV10": {"work_function_eV": 3.55}, "other_runs": "Those of the lone adatom, the clean slab and the other references are in this pair's record of two atoms, and each smaller cluster's in its own.", "notes_on_the_results": {"doubts": ["With 1, 2, 3 and 4 Rh a reacted structure lies lower in r²SCAN+rVV10, so the intact ones that the energies use are only metastable."]}, "run_times": ["relaxations with a learned potential, and not DFT, 4 runs (116 atoms): 1 to 19 s each on one shared H100.", "search for a cluster's structures on the learned potential PET-MAD-S v1.6.0 (116 atoms): 1,035 s on 8 vCPUs (AMD EPYC).", "search for a cluster's structures on the learned potential PET-OMat-S v1.0.0 (116 atoms): 577 s on 8 vCPUs (AMD EPYC).", "r²SCAN+rVV10 points of a first look at a cluster (first steps chosen on PET-MAD-S v1.6.0, corrected to them), in the DFT code, 4 runs (116 atoms): 174 to 364 s each on 16 vCPUs (AMD EPYC, Intel Xeon).", "r²SCAN+rVV10 points of a first look at a cluster (first steps chosen on PET-OMat-S v1.0.0, corrected to them), in the DFT code, 9 runs (116 atoms): 161 to 475 s each on 16 vCPUs (AMD EPYC, AMD EPYC 9755, Intel Xeon, Intel Xeon 6975P-C).", "r²SCAN+rVV10 points of a first look at a cluster, in the DFT code, 5 runs (116 atoms): 139 to 779 s each on 16 vCPUs (AMD EPYC, Intel Xeon, Intel Xeon Platinum 8259CL).", "r²SCAN+rVV10 points that relax a cluster (first steps chosen on PET-OMat-S v1.0.0, corrected to them), in the DFT code, 5 runs (116 atoms): 82 to 1,186 s each on 16 vCPUs (AMD EPYC, Intel Xeon, Intel Xeon 6975P-C).", "r²SCAN+rVV10 points that relax a cluster, with the search for lower states (first steps chosen on PET-OMat-S v1.0.0, corrected to them), in the DFT code, 2 runs (116 atoms): 2,181 to 2,314 s each on 32 vCPUs (AMD EPYC 9755).", "r²SCAN+rVV10 points that relax a cluster, with the search for lower states (first steps chosen on PET-MAD-S v1.6.0, corrected to them), in the DFT code (116 atoms): 7,938 s on 32 vCPUs (Intel Xeon).", "RPBE points that relax a cluster, with the search for lower states (first steps chosen on PET-OMat-S v1.0.0, corrected to them), in the DFT code (116 atoms): 1,097 s on 32 vCPUs (Intel Xeon).", "PBEsol points that relax a cluster, with the search for lower states (first steps chosen on PET-OMat-S v1.0.0, corrected to them), in the DFT code (116 atoms): 894 s on 32 vCPUs (Intel Xeon).", "r²SCAN+rVV10 single points of a cluster lifted off its slab, with the search for lower states, in the DFT code (4 atoms): 528 s on 8 vCPUs (Intel Xeon)."]}